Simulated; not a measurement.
{"formula": "Cs3NaIrO4", "space_group": "C2/c", "property": "magnetic ground state among collinear orders", "method": {"name": "r²SCAN", "program": "dft", "known_error": "On insulators without a U in our tests, it told rightly whether a magnet has a net moment or is an antiferromagnet in 124 of 135, missed measured ordered moments by 0.4 μB on average, and gave an order to 9 of 22 that really have none. Its competing phases and elements may have used any of our builds. Put on one zero, their energies agreed within 0.13 meV per atom in nine of ten, but about one magnetic run in fifty ended in another state."}, "notes": ["The moments are spins alone, and a site's is that within a sphere whose radius is about 0.4 of its atom's shortest bond. That holds only a third to three quarters of a 4d or 5d ion's spin.", "A label such as O1 counts that element's sites, in the structure's order.", "The values with spin–orbit coupling rest on a further run, with no atom moved and the spins started along c. All the others leave it out.", "The magnetic orders were compared without spin–orbit coupling, which is strong on Ir, and can change which is lowest."], "caution": "Some of these results are doubtful; see the notes after them.", "structure": {"cell": {"a": 10.879, "b": 11.039, "c": 6.859, "beta": 96.5}, "sites": [["Cs", "4e", 0, 0.0979, 0.25], ["Cs", "8f", 0.1631, 0.4207, 0.4354], ["Na", "4e", 0, 0.7729, 0.25], ["Ir", "4c", 0.25, 0.25, 0], ["O", "8f", 0.0935, 0.3262, 0.0178], ["O", "8f", 0.1656, 0.1141, 0.8733]], "relaxed_in": "r²SCAN", "starting_structure": "a guess, made by putting other elements into another crystal's structure, and relaxing or resizing it with learned potentials"}, "values": {"magnetic_order": "antiferromagnetic", "kind_of_order_is_decided_in_this_method": true, "net_moment_μB_per_formula_unit": 0.0, "site_moments_μB": {"Ir": [1.17, -1.17], "O1": [0.27, -0.27], "O2": [0.27, -0.27]}, "with_spin_orbit": {"sizes_of_spin_moments_μB": {"Ir": 1.12, "O": 0.26}}, "without_it_on_the_same_k_points": {"sizes_of_spin_moments_μB": {"Ir": 1.17, "O": 0.27}}, "list_of_orders": [{"order": "the ground state's order (spins opposed in all of the Ir–Ir pairs at 6.09 Å, all at 6.50 Å and none at 6.86 Å)", "energy_meV_per_magnetic_atom": -4.3}, {"order": "spins opposed in all of the Ir–Ir pairs at 6.09 Å, none at 6.50 Å and none at 6.86 Å", "energy_meV_per_magnetic_atom": -4.2}, {"order": "spins opposed in all of the Ir–Ir pairs at 6.09 Å, half at 6.50 Å and all at 6.86 Å", "energy_meV_per_magnetic_atom": -3.4}, {"order": "spins opposed in half of the Ir–Ir pairs at 6.09 Å, half at 6.50 Å and none at 6.86 Å", "energy_meV_per_magnetic_atom": -2.2}, {"order": "parallel spins", "energy_meV_per_magnetic_atom": 0}]}, "ground_state": {"method": "r²SCAN", "program": "dft", "energy_above_hull_meV_per_atom": 0}, "notes_on_the_results": {"notes": ["By their coarse meshes of k-points, the list's energies can be several meV off.", "Spins are opposed in all of the Ir–Ir pairs at 6.09 Å and in all at 6.50 Å. The spins form alternating (110) layers, 3.9 Å apart. With its spins parallel, the net moment is 3.00 μB per formula unit, which counts the spin outside the spheres too.", "This is the lowest state found from nine collinear starts. The list's distances and energies, per Ir, are from rougher runs with fewer k-points, on the structure relaxed from parallel spins. With the full k-points, and relaxed only where that promised a gain, this state lies 4.3 meV per Ir below parallel spins. Relaxing this order promised next to no gain, so its structure is the one to which the parallel start relaxed. The list leaves out further states, from −2.1 up.", "Without a U, the gap in r²SCAN of a compound with moments on an open d shell can be several times too narrow."]}}